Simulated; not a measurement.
{"material": "Pnma Ni₂Si(101) on P6₃/mmc SrCuAs(11-20)", "family": "metals on semiconductors and insulators", "design": {"substrate": "SrCuAs", "film": "Ni2Si", "fit": 1}, "method": "One abrupt interface between two stoichiometric slabs in vacuum, at 0 K, with the film strained to the substrate. Indices are on the axes of each space group's standard setting. Each crystal was relaxed beforehand in r²SCAN+rVV10 in VASP. The learned potential PET-MAD ranked its faces and endings, and with D3 chose the arrangement, and but for magnetic metals and some other magnets set the film's thinning and inner displacements and each slab's far face, which DFT holds as they are. r²SCAN+rVV10 in our DFT code (PAW, 480 eV, dipole correction) relaxed up to 6 Å on each side of the interface, and the same atoms of each slab alone, for up to three pairs of endings. The values are those of the pair with the highest work of separation less the cost of its two cuts, which is the potential's less what the bare slabs gain in DFT. Band edges are those of the unstrained bulk crystals in HSE06, plus any spin–orbit shift from r²SCAN in VASP, lined up by the atoms' potentials in each slab's middle, and followed to the interface along any field there.", "check_against_measurements": {"summary": "The barriers were compared with published measurements on 249 pairs, whatever face was measured and with a pair's two barriers related by its measured gap, and were 0.45 eV off for electrons and 0.53 for holes (root mean square), with the largest misses on wide gaps. Their differences between two substrates under one metal beat predicting none, though for electrons only narrowly without the gaps of over 5 eV, but those between two metals on one substrate didn't: they were 0.44 eV off against 0.38, though 70% of those measured at 0.2 eV or more had the right sign. The works were compared with those of 62 pairs, mostly from liquid drops on ceramics or glass and then raised by 28% (the median by which the solid metals' calculated surface energies exceed their liquids' measured surface tensions), and were 0.76 J/m² too high on average, most of all on nitrides, SiC and diamond, and their differences were worse than predicting none (1.04 against 0.54 J/m²). The dipole is unchecked. Where two metals' barriers were calculated to differ by 0.65 eV or more, the measured difference was typically a third of that, so a ranking of metals is the calculation's, and may not hold in real contacts. The 25 electron barriers that were calculated at 0.6 eV or less, with 1.5 eV or more for holes, were 0.5 eV too low on average. About a fifth of the library was added after this comparison: most of its magnets, ordered alloys and semimetals, every crystal of over 24 atoms, and those with Pr, Nd or a noble gas. Eleven electron barriers with those metals, seven of them Cr's, were then 0.77 eV off, or 0.43 without Cr on BN, which was 2.2 eV too low. Three more were stopped unfinished.", "properties": {"electron barrier": {"bar": "missed, with an error in a change of substrate of 0.63 eV, against a bar of 0.40 and 1.31 for predicting no change", "least_change_taken_as_resolved": "0.65 eV"}, "hole barrier": {"bar": "missed, with an error in a change of substrate of 0.80 eV, against a bar of 0.40 and 1.71 for predicting no change", "least_change_taken_as_resolved": "0.8 eV"}}, "failed": {"a barrier's change between two metals on one substrate": "an error of 0.44 eV, against a bar of 0.40 and 0.38 for predicting no change", "work of separation": "an error in a change of 1.04 J/m², against a bar of 0.45 and 0.54 for predicting no change"}}, "known_limit": "Against measurements of liquid metals on crystals with a gap, this method's works of separation did worse than predicting no change. They are those of ideal, clean faces, and can be many times the measured ones, above all on diamond, SiC and nitrides.", "warnings": ["Nothing tests how far the two crystals would react in time, or whether this interface could be grown. Other faces, endings or oxygen contents can give very different values."], "caution": "Some of these results are doubtful; see the notes after them.", "substrate": {"formula": "SrCuAs", "space_group": "P6_3/mmc", "lattice_lengths_A": [4.242, 4.242, 8.512], "face": "(11-20)", "cells_in_the_ending": 1, "outer_planes_before_relaxing": "Sr₂Cu₂As₂, Sr₂Cu₂As₂ at 2.1 Å", "on_the_relaxed_bare_face": "each element's outermost atom lies at a depth of 0.0 Å for As, 0.0 Å for Sr and 0.3 Å for Cu", "hse06_gap_eV": 0.52, "r2scan_rvv10_gap_without_spin_orbit_coupling_eV": 0.11, "spin_orbit_coupling_included": true, "bare_ionisation_energy_eV": 3.35, "bare_electron_affinity_eV": 2.83}, "film": {"formula": "Ni2Si", "space_group": "Pnma", "lattice_lengths_A": [4.913, 3.698, 6.996], "face": "(101)", "cells_in_the_ending": 1, "outer_planes_before_relaxing": "NiSi, Ni₂ at 0.5 Å, NiSi at 1.0 Å, NiSi at 2.1 Å", "on_the_relaxed_bare_face": "each element's outermost atom lies at a depth of 0.0 Å for Ni and 0.2 Å for Si", "note": "The lattice lengths are the unstrained crystal's, and the bare levels the strained film's.", "bare_work_function_eV": 4.98}, "fit": "2 cells of Ni₂Si(101) on 1 of SrCuAs(11-20), with [010] along [1-100], in 62.5 Å² and 138 atoms; the film is strained by −0.4% and −0.7% in the plane and +0.5% along its normal", "values": {"electron_barrier_eV": 0.51, "hole_barrier_eV": 0.01, "work_of_separation_J_per_m2": 2.05, "shortest_distance_across_A": 2.31, "interface_dipole_eV": 1.65}, "standard_errors": {"work_of_separation_J_per_m2": 0.05, "electron_barrier_eV": 0.21, "hole_barrier_eV": 0.21, "interface_dipole_eV": 0.22}, "definitions": {"electron_barrier_eV": "The substrate's conduction edge less the Fermi level.", "hole_barrier_eV": "The Fermi level less the substrate's valence edge.", "work_of_separation_J_per_m2": "The energy to part the interface into two relaxed slabs, with the film still strained.", "shortest_distance_across_A": "The shortest distance between an atom of the substrate and one of the film.", "interface_dipole_eV": "How far joining raises the film's levels against the substrate's, from where a common vacuum level puts them.", "standard_errors": "Rough allowances for tied endings, a field in a slab, charge in r²SCAN's bands or a semimetal's gap on the k-mesh. They aren't statistical, and leave out the method's own error."}, "search": ["the learned potential PET-MAD, with D3's dispersion, relaxed 30 placings of 3 pairs of endings, and has a work of separation of 2.21 J/m² for this one", "SrCuAs ends, before relaxing and in one cell of its face, in Sr₂Cu₂As₂, Sr₂Cu₂As₂ at 2.1 Å", "Ni₂Si ends, before relaxing and in one cell of its face, in NiSi, Ni₂ at 0.5 Å, NiSi at 1.0 Å, NiSi at 2.1 Å"], "other_endings": ["in the same DFT with Ni₂Si ending in NiSi, Ni₂Si at 0.7 Å, Ni at 1.2 Å, NiSi at 2.2 Å, which ranks 0.06 J/m² behind: electron barrier 0.37 eV, hole barrier 0.15 eV, dipole +1.82 eV and work of separation 1.96 J/m², with a bare work function of 5.02 eV for Ni₂Si and Si–Cu nearest across (its joined cell's furthest atom, of Ni, moved 0.36 Å; less sure, for charge in r²SCAN's own bands)", "in the same DFT with Ni₂Si ending in Ni₂Si, NiSi at 0.8 Å, NiSi at 1.8 Å, Ni₂Si at 2.4 Å, which ranks 0.39 J/m² behind: electron barrier 0.34 eV, hole barrier 0.18 eV, dipole +1.70 eV and work of separation 1.87 J/m², with a bare work function of 4.87 eV for Ni₂Si and Si–Cu nearest across (its joined cell's furthest atom, of Sr, moved 0.64 Å; less sure, for charge in r²SCAN's own bands and the start of a reaction or of mixing)", "another pair of endings ties with the first, in this ranking or in the potential's alone, so its values could have come first"], "bonding": "shortest distance across 2.31 Å (Si–Cu, the film's atom first); contacts within 1.17 times their covalent radii and 0.7 Å of both atoms' shortest: Si–Cu 3.2 per nm² at 2.31–2.62 Å, Ni–As 6.4 per nm² at 2.35–2.83 Å, Ni–Cu 6.4 per nm² at 2.38–2.69 Å, Si–As 1.6 per nm² at 2.41 Å, Ni–Sr 9.6 per nm² at 2.88–3.16 Å", "structure": {"cell_A": [[7.347, 0.0, 0.0], [0.0, 8.512, 0.0], [0.0, 0.0, 48.0]], "symbols": "Sr Sr Cu Cu As As Sr Sr Cu Cu As As Sr Sr Cu Cu As As Sr Sr Cu Cu As As Sr Sr Cu Cu As As Sr Sr Cu Cu As As Sr Sr Cu Cu As As Sr Sr Cu Cu As As Sr Sr Cu Cu As As Sr Sr Cu Cu As As Sr Sr Cu Cu As As Ni Si Ni Ni Ni Si Si Ni Ni Ni Si Ni Ni Si Ni Ni Ni Si Si Ni Ni Ni Si Ni Ni Si Ni Ni Ni Si Si Ni Ni Ni Si Ni Ni Si Ni Ni Ni Si Si Ni Ni Ni Si Ni Ni Si Ni Ni Ni Si Si Ni Ni Ni Si Ni Ni Si Ni Ni Ni Si Si Ni Ni Ni Si Ni", "substrate_atoms": 66, "positions_from_the_learned_potential_A": [[0.0, 8.51, 7.15], [0.0, 4.26, 7.15], [4.59, 2.13, 7.48], [2.76, 6.38, 7.48], [5.05, 6.38, 7.11], [2.3, 2.12, 7.11], [3.67, 8.51, 9.28], [3.67, 4.25, 9.28], [1.27, 2.13, 9.27], [6.08, 6.39, 9.27], [1.18, 6.38, 9.25], [6.16, 2.13, 9.24], [7.35, 8.51, 11.39], [0.0, 4.25, 11.39], [4.89, 2.13, 11.38], [2.45, 6.38, 11.38], [4.91, 6.38, 11.4], [2.44, 2.13, 11.4], [3.67, 0.0, 13.49], [3.67, 4.26, 13.49], [1.22, 2.13, 13.49], [6.12, 6.38, 13.49], [1.22, 6.38, 13.49], [6.12, 2.13, 13.49], [7.35, 0.0, 15.61], [7.35, 4.26, 15.61], [4.9, 2.13, 15.61], [2.45, 6.38, 15.61], [4.9, 6.38, 15.61], [2.45, 2.13, 15.61], [3.67, 0.0, 17.73], [3.67, 4.26, 17.73], [1.22, 2.13, 17.73], [6.12, 6.38, 17.73], [1.22, 6.38, 17.73], [6.12, 2.13, 17.73], [7.35, 0.0, 19.85], [7.35, 4.26, 19.85], [4.9, 2.13, 19.85], [2.45, 6.38, 19.85], [4.9, 6.38, 19.85], [2.45, 2.13, 19.85], [3.67, 0.0, 21.98], [3.67, 4.26, 21.98], [1.22, 2.13, 21.98], [6.12, 6.38, 21.98], [1.22, 6.38, 21.98], [6.12, 2.13, 21.98], [7.34, 0.01, 24.05], [7.35, 4.26, 24.05], [4.88, 2.14, 24.08], [2.47, 6.39, 24.07], [4.88, 6.38, 24.07], [2.45, 2.13, 24.09], [3.66, 0.09, 26.28], [3.63, 4.15, 26.33], [1.2, 2.09, 26.17], [6.15, 6.41, 26.06], [1.26, 6.41, 26.14], [6.12, 2.15, 26.18], [7.22, 8.39, 28.12], [0.0, 4.4, 28.11], [5.34, 2.14, 28.47], [2.49, 6.49, 28.25], [4.86, 6.35, 28.09], [2.07, 2.01, 28.44], [5.6, 4.46, 40.89], [0.09, 0.64, 40.68], [5.6, 7.91, 40.51], [0.09, 6.05, 40.57], [5.6, 1.93, 40.26], [0.09, 3.47, 40.15], [5.6, 6.02, 39.22], [0.09, 7.7, 38.77], [5.6, 3.71, 38.51], [0.09, 1.86, 38.47], [5.6, 0.51, 38.34], [0.09, 5.36, 37.96], [5.6, 7.04, 37.12], [0.09, 3.42, 36.79], [5.6, 2.06, 36.61], [0.09, 0.19, 36.55], [5.6, 4.67, 36.2], [0.09, 6.4, 35.92], [5.6, 0.26, 35.18], [0.1, 1.99, 34.88], [5.61, 6.5, 34.52], [0.09, 4.58, 34.48], [5.6, 3.22, 34.3], [0.1, 8.19, 33.94], [5.6, 1.26, 33.14], [0.08, 6.2, 32.88], [5.6, 4.79, 32.64], [0.05, 2.91, 32.56], [5.53, 7.47, 32.23], [0.13, 0.69, 31.82], [5.61, 3.17, 30.87], [0.08, 4.75, 30.98], [5.62, 0.75, 30.55], [0.09, 7.22, 30.74], [5.63, 6.0, 30.36], [0.19, 2.29, 30.1], [1.93, 4.46, 40.89], [3.76, 0.64, 40.68], [1.93, 7.91, 40.51], [3.77, 6.05, 40.57], [1.93, 1.93, 40.26], [3.77, 3.47, 40.15], [1.93, 6.02, 39.22], [3.76, 7.7, 38.77], [1.93, 3.71, 38.51], [3.76, 1.86, 38.47], [1.93, 0.51, 38.34], [3.77, 5.36, 37.96], [1.93, 7.04, 37.12], [3.77, 3.42, 36.79], [1.93, 2.06, 36.61], [3.76, 0.19, 36.55], [1.93, 4.67, 36.2], [3.77, 6.4, 35.92], [1.93, 0.28, 35.17], [3.76, 1.99, 34.87], [1.92, 6.52, 34.54], [3.76, 4.59, 34.47], [1.93, 3.24, 34.28], [3.77, 8.16, 33.96], [1.95, 1.3, 33.09], [3.78, 6.17, 32.8], [1.93, 4.88, 32.67], [3.82, 2.9, 32.54], [2.01, 7.49, 32.26], [3.75, 0.6, 31.8], [1.93, 3.21, 31.15], [3.77, 4.75, 30.89], [1.92, 0.49, 30.33], [3.8, 7.29, 30.32], [1.91, 6.02, 30.43], [3.67, 2.26, 30.13]], "relaxed_positions_A": [[0.0, 8.51, 7.15], [0.0, 4.26, 7.15], [4.59, 2.13, 7.48], [2.76, 6.38, 7.48], [5.05, 6.38, 7.11], [2.3, 2.12, 7.11], [3.67, 8.51, 9.28], [3.67, 4.25, 9.28], [1.27, 2.13, 9.27], [6.08, 6.39, 9.27], [1.18, 6.38, 9.25], [6.16, 2.13, 9.24], [7.35, 8.51, 11.39], [0.0, 4.25, 11.39], [4.89, 2.13, 11.38], [2.45, 6.38, 11.38], [4.91, 6.38, 11.4], [2.44, 2.13, 11.4], [3.67, 0.0, 13.49], [3.67, 4.26, 13.49], [1.22, 2.13, 13.49], [6.12, 6.38, 13.49], [1.22, 6.38, 13.49], [6.12, 2.13, 13.49], [7.35, 0.0, 15.61], [7.35, 4.26, 15.61], [4.9, 2.13, 15.61], [2.45, 6.38, 15.61], [4.9, 6.38, 15.61], [2.45, 2.13, 15.61], [3.67, 0.0, 17.73], [3.67, 4.26, 17.73], [1.22, 2.13, 17.73], [6.12, 6.38, 17.73], [1.22, 6.38, 17.73], [6.12, 2.13, 17.73], [7.35, 0.0, 19.85], [7.35, 4.26, 19.85], [4.9, 2.13, 19.85], [2.45, 6.38, 19.85], [4.9, 6.38, 19.85], [2.45, 2.13, 19.85], [3.67, 0.0, 21.98], [3.67, 4.26, 21.98], [1.22, 2.13, 21.98], [6.12, 6.38, 21.98], [1.22, 6.38, 21.98], [6.12, 2.13, 21.98], [7.36, 0.01, 24.06], [7.36, 4.25, 24.06], [4.9, 2.13, 24.09], [2.5, 6.39, 24.06], [4.9, 6.38, 24.05], [2.46, 2.12, 24.09], [3.68, 0.09, 26.32], [3.65, 4.13, 26.32], [1.2, 2.07, 26.16], [6.21, 6.41, 26.01], [1.31, 6.4, 26.12], [6.12, 2.14, 26.19], [7.27, 8.36, 28.15], [0.04, 4.41, 28.09], [5.37, 2.14, 28.52], [2.56, 6.46, 28.24], [4.92, 6.35, 28.01], [2.06, 2.01, 28.46], [5.58, 4.42, 40.97], [0.06, 0.6, 40.77], [5.58, 7.86, 40.6], [0.07, 6.01, 40.65], [5.58, 1.89, 40.34], [0.07, 3.43, 40.23], [5.58, 5.98, 39.31], [0.07, 7.66, 38.86], [5.58, 3.67, 38.6], [0.06, 1.81, 38.56], [5.58, 0.46, 38.42], [0.07, 5.32, 38.05], [5.58, 6.99, 37.2], [0.07, 3.38, 36.88], [5.58, 2.02, 36.7], [0.06, 0.15, 36.64], [5.57, 4.63, 36.29], [0.07, 6.36, 36.01], [5.58, 0.29, 35.22], [0.07, 2.01, 34.96], [5.58, 6.52, 34.6], [0.06, 4.58, 34.54], [5.57, 3.22, 34.29], [0.06, 8.19, 33.96], [5.57, 1.25, 33.15], [0.04, 6.18, 32.92], [5.56, 4.79, 32.67], [0.04, 2.9, 32.6], [5.49, 7.41, 32.26], [0.1, 0.7, 31.85], [5.58, 3.2, 30.9], [0.03, 4.78, 31.0], [5.6, 0.72, 30.57], [0.06, 7.23, 30.78], [5.59, 6.03, 30.29], [0.17, 2.3, 30.13], [1.9, 4.42, 40.97], [3.74, 0.6, 40.77], [1.9, 7.86, 40.6], [3.74, 6.01, 40.65], [1.9, 1.89, 40.34], [3.74, 3.43, 40.23], [1.9, 5.98, 39.31], [3.74, 7.66, 38.86], [1.9, 3.67, 38.6], [3.74, 1.81, 38.56], [1.9, 0.46, 38.42], [3.74, 5.32, 38.05], [1.9, 6.99, 37.2], [3.74, 3.38, 36.88], [1.9, 2.02, 36.7], [3.74, 0.15, 36.64], [1.9, 4.63, 36.29], [3.74, 6.36, 36.01], [1.9, 0.3, 35.21], [3.73, 2.01, 34.96], [1.89, 6.54, 34.62], [3.74, 4.58, 34.54], [1.9, 3.24, 34.26], [3.74, 8.17, 34.0], [1.92, 1.27, 33.13], [3.74, 6.15, 32.89], [1.89, 4.88, 32.71], [3.77, 2.89, 32.58], [1.97, 7.45, 32.28], [3.72, 0.62, 31.84], [1.9, 3.29, 31.11], [3.76, 4.8, 30.96], [1.9, 0.53, 30.39], [3.75, 7.3, 30.4], [1.88, 6.02, 30.4], [3.66, 2.28, 30.16]], "largest_force_eV_per_A": 0.034}, "notes_on_the_results": {"warnings": ["The Fermi level has reached r²SCAN's own valence band, whose carriers hold it back, so the barriers are less sure. The edges are read just behind the relaxed atoms.", "The crystals have begun to react or mix, and the values include that. These atoms have lost at least half of their shortest bonds to their own crystal, and are bonded to the other: 1 Cu of SrCuAs (from As to Ni) and 1 As of SrCuAs (from Cu to Ni)."]}, "run_times": ["structure search with the learned potential PET-MAD and D3 (138 atoms): 314 s on 16 vCPUs (AMD EPYC).", "r²SCAN+rVV10 potentials and edges of a bulk crystal in our DFT code (6 atoms): 8 s on 16 vCPUs (AMD EPYC).", "HSE06 band edges of a bulk crystal in our DFT code (6 atoms): 10 s on 16 vCPUs (AMD EPYC).", "r²SCAN+rVV10 relaxation of a slab in our DFT code, 7 runs (66 to 138 atoms): 48 to 427 s each on 16 vCPUs (AMD EPYC).", "r²SCAN+rVV10 single point of a slab in our DFT code, 7 runs (66 to 138 atoms): 50 to 546 s each on 16 vCPUs (AMD EPYC, Intel Xeon)."]}